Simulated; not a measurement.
{"subject": "a clean grain boundary", "material": "NiAl (CsCl type)", "boundary": "Σ59 (553)[1-10] symmetric tilt boundary", "method": "Plane-wave PAW DFT in our DFT code, at 0 K, without vibrations or spin–orbit coupling. The cell is a periodic bicrystal of 136 atoms, with two equivalent boundaries about 13 Å apart. r²SCAN relaxed its atoms (to 0.01 eV/Å, from a shaken start in place of the program's test for saddles) and its third vector, with the other two held at r²SCAN's bulk lattice. The boundary's energy is the bicrystal's excess over the perfect crystal, on the same k-points in the plane. The work of separation is the energy to part one boundary into two faces in the same repeat, so it has no plastic work and no larger reconstruction. The faces are as the cut leaves them, and may keep part of the boundary. r²SCAN relaxed the faces on a coarser mesh, and their energy is on the bicrystal's. The values in PBEsol and RPBE are single points on r²SCAN's structures, scaled evenly to each method's own bulk volume. The bicrystal's mesh has 56 k-points, a Gaussian smearing of 0.15 eV is extrapolated to none, and the smooth cutoff's middle is 480 eV in r²SCAN, 450 eV in PBEsol and 450 eV in RPBE. The search for lower electronic states was on for these energies.", "search": "Potentials only proposed the structures. 2,376 trials, many with annealing, varied the grains' slide and the boundary's number of atoms, in one coincidence cell alone, at the crystal's own composition. Most ran on the learned potential NEP89, and the learned potential PET-MAD ranked the best. The first two searches, which were independent, ended on the same energy. r²SCAN relaxed 3 candidates, and this is the lowest that ended soundly, or the simplest within 0.003 J/m² plus 0.7% of it. The cut is the weakest that the potential found among 107 flat and wavy ones, with the two weakest compared in r²SCAN.", "lab_check": "Our energies of conducting compounds' boundaries have no lab check, as we found no usable measurement.", "our_tests": "These are of samples from all our crystals. Of 62 boundaries searched again, about three times as long and from other seeds, 4 fell by 3 to 5% in energy and no other by over 1%. In 30, grains 1.7 times as thick changed the energy by 1.3% on average (at most 6.5%), and the excess volume by 0.03 Å (10% of its mean). Relaxing 13 again, with no symmetry and the program's own tolerances and test for saddles, left 12 within 0.5%, while one grain of the other transformed. On six, VASP's r²SCAN was within 3% of our DFT code's in the work of separation, and in the energy within 4%, or 0.003 J/m² for a twin of 0.02.", "doubts": ["Its work of separation is an upper bound, as a larger repeat or a further search may find a weaker cut."], "geometry": {"relation": "The upper grain is the lower one turned by 180° about the boundary's normal.", "disorientation_deg": 46.0, "lower_grain's_directions": {"x": "[1-10]", "y": "[3 3 -10]"}, "r²SCAN_lattice_constants_A": [2.864, 2.864, 2.864], "in_series": ["symmetric tilt about [1-10], at 134.0° (the tilt angle, which is 0° on (001))"]}, "boundary_energy_J_m2": {"r²SCAN": 1.108, "PBEsol": 1.016, "RPBE": 0.906}, "work_of_separation_J_m2": {"r²SCAN": 3.21, "PBEsol": 3.38, "RPBE": 2.6}, "agreement": "The methods agree on the sign of the boundary's energy, and span 18% of r²SCAN's value. The methods agree on the sign of the work of separation, and span 24% of r²SCAN's value.", "r²SCAN_form": {"about": "A bond joins unlike atoms within 3.1 Å, so any between like atoms go uncounted. An atom is disturbed if its nearest shells, of twelve or more atoms, lie, as a root mean square, over a tenth of the shortest bond from their places in either grain. A hole's radius is the distance from its middle to the nearest nucleus. Counts are for one boundary.", "excess_volume_A3_per_A2": 0.37, "repeat_in_coincidence_cells": 1, "repeat's_area_A2": 63.0, "the_boundary's_plane_is": "no mirror or glide plane", "disturbed_atoms_per_nm2": 41.3, "net_bonds_missing_per_nm2": 17.5, "bonds_cut_in_separation_per_nm2": 28.6, "shortest_distances_A": {"bicrystal": {"Al–Al": 2.7, "Al–Ni": 2.27, "Ni–Ni": 2.42}, "bulk": {"Al–Al": 2.86, "Al–Ni": 2.48, "Ni–Ni": 2.86}}, "roomiest_hole's_radius_A": {"bicrystal": 2.04, "bulk": 1.6}}, "r²SCAN_sites": {"about": "The 12 most disturbed of the boundary's unlike sites, and then the bulk's.", "columns": ["element", "height_over_the_boundary_A", "in_each_repeat", "bonds", "shortest_bond_A", "mean_bond_A", "voronoi_volume_A3", "bader_charge_e"], "rows": [["Al", 0.78, 1, 6, 2.27, 2.46, 12.9, 1.76], ["Al", 1.29, 1, 8, 2.47, 2.6, 14.2, 1.66], ["Ni", -0.24, 1, 7, 2.44, 2.54, 12.7, -1.62], ["Ni", 1.21, 1, 7, 2.43, 2.5, 12.6, -1.88], ["Ni", -0.27, 1, 7, 2.35, 2.52, 11.8, -1.65], ["Ni", -0.26, 1, 7, 2.37, 2.53, 12.1, -1.61], ["Al", 0.84, 1, 7, 2.36, 2.52, 13.4, 1.72], ["Al", -1.36, 1, 7, 2.34, 2.5, 12.7, 1.78], ["Al", -1.69, 1, 9, 2.49, 2.64, 13.6, 1.74], ["Al", 1.18, 1, 9, 2.49, 2.62, 13.2, 1.79], ["Ni", 2.13, 1, 7, 2.36, 2.46, 11.6, -2.03], ["Ni", -2.7, 1, 7, 2.38, 2.47, 11.7, -1.95], ["Ni", "bulk", null, 8, 2.48, 2.48, 11.7, -1.94], ["Al", "bulk", null, 8, 2.48, 2.48, 11.7, 1.94]]}, "r²SCAN_other_forms": [{"repeat_in_coincidence_cells": 1, "boundary_energy_J_m2": 1.159, "excess_volume_A3_per_A2": 0.41}, {"repeat_in_coincidence_cells": 1, "boundary_energy_J_m2": 1.22, "excess_volume_A3_per_A2": 0.36}], "r²SCAN_structure": {"about": "The relaxed bicrystal, in Cartesian Å. One boundary lies at z = 13.05, and the other at about 0.", "cell": [[4.05, 0.0, 0.0], [-2.025, 15.554, 0.0], [0.0, 0.0, 26.099]], "atoms": ["Al 0.00 1.24 0.21", "Al 0.00 10.88 0.78", "Al 2.02 4.86 0.84", "Ni 2.02 0.03 0.98", "Al 2.02 14.14 1.18", "Ni 2.02 9.47 1.21", "Al 0.00 8.05 1.29", "Ni 0.00 3.44 1.39", "Al 2.02 2.15 2.08", "Ni 0.00 12.97 2.13", "Ni 2.02 6.94 2.26", "Al 2.02 11.59 2.51", "Ni 0.00 0.75 2.65", "Al 0.00 5.58 2.68", "Ni 0.00 10.18 3.02", "Ni 2.02 4.30 3.23", "Al 0.00 15.02 3.29", "Al 2.02 8.95 3.59", "Ni 2.02 13.68 3.80", "Al 0.00 2.93 3.86", "Ni 0.00 7.64 4.01", "Al 0.00 12.31 4.39", "Ni 2.02 1.59 4.45", "Al 2.02 6.35 4.61", "Ni 2.02 11.00 4.93", "Al 0.00 0.27 5.07", "Ni 0.00 5.04 5.15", "Al 0.00 9.71 5.46", "Ni 0.00 14.45 5.64", "Al 2.02 3.72 5.70", "Ni 2.02 8.40 6.01", "Al 2.02 13.13 6.22", "Ni 0.00 2.40 6.31", "Al 0.00 7.13 6.52", "Ni 0.00 11.82 6.80", "Al 2.02 1.05 6.89", "Ni 2.02 5.85 7.01", "Al 2.02 10.50 7.34", "Ni 2.02 15.27 7.46", "Al 0.00 4.52 7.56", "Ni 0.00 9.19 7.93", "Al 0.00 13.94 8.03", "Ni 2.02 3.21 8.14", "Al 2.02 7.92 8.47", "Ni 2.02 12.61 8.66", "Al 0.00 1.82 8.72", "Ni 0.00 6.61 8.99", "Al 0.00 11.28 9.18", "Ni 2.02 0.45 9.33", "Al 2.02 5.33 9.38", "Ni 2.02 10.04 9.81", "Al 2.02 14.71 9.92", "Ni 0.00 3.99 9.95", "Ni 0.00 13.35 10.35", "Al 0.00 8.65 10.37", "Al 2.02 2.56 10.46", "Ni 2.02 7.31 10.92", "Ni 0.00 1.29 11.19", "Al 2.02 12.21 11.36", "Ni 0.00 10.77 11.52", "Ni 2.02 4.62 11.57", "Al 0.00 6.08 11.65", "Al 0.00 15.46 11.69", "Al 2.02 9.49 12.22", "Al 0.00 3.48 12.38", "Ni 2.02 2.20 12.78", "Ni 0.00 13.02 12.79", "Ni 0.00 8.27 12.81", "Al 2.02 14.32 13.26", "Al 2.02 4.67 13.83", "Al 0.00 10.70 13.89", "Ni 0.00 15.52 14.03", "Al 0.00 1.41 14.23", "Ni 0.00 6.08 14.26", "Al 2.02 7.50 14.34", "Ni 2.02 12.11 14.44", "Al 0.00 13.41 15.13", "Ni 2.02 2.59 15.18", "Ni 0.00 8.61 15.31", "Al 0.00 3.97 15.56", "Ni 2.02 14.80 15.70", "Al 2.02 9.98 15.72", "Ni 2.02 5.37 16.07", "Ni 0.00 11.26 16.28", "Al 2.02 0.53 16.34", "Al 0.00 6.60 16.64", "Ni 0.00 1.87 16.85", "Al 2.02 12.62 16.91", "Ni 2.02 7.91 17.06", "Al 2.02 3.24 17.44", "Ni 0.00 13.96 17.50", "Al 0.00 9.21 17.66", "Ni 0.00 4.56 17.98", "Al 2.02 15.29 18.12", "Ni 2.02 10.51 18.20", "Al 2.02 5.85 18.51", "Ni 2.02 1.11 18.69", "Al 0.00 11.84 18.75", "Ni 0.00 7.15 19.06", "Al 0.00 2.42 19.27", "Ni 2.02 13.16 19.36", "Al 2.02 8.43 19.57", "Ni 2.02 3.73 19.85", "Al 0.00 14.50 19.94", "Ni 0.00 9.71 20.06", "Al 0.00 5.06 20.39", "Ni 0.00 0.28 20.51", "Al 2.02 11.04 20.61", "Ni 2.02 6.36 20.98", "Al 2.02 1.61 21.08", "Ni 0.00 12.35 21.19", "Al 0.00 7.64 21.52", "Ni 0.00 2.94 21.71", "Al 2.02 13.73 21.77", "Ni 2.02 8.94 22.04", "Al 2.02 4.27 22.22", "Ni 0.00 15.11 22.38", "Al 0.00 10.22 22.43", "Ni 0.00 5.52 22.86", "Al 0.00 0.85 22.97", "Ni 2.02 11.56 23.00", "Ni 2.02 2.21 23.40", "Al 2.02 6.91 23.42", "Al 0.00 12.99 23.51", "Ni 0.00 8.24 23.97", "Ni 2.02 14.27 24.24", "Al 0.00 3.35 24.41", "Ni 2.02 4.78 24.57", "Ni 0.00 10.93 24.62", "Al 2.02 9.47 24.70", "Al 2.02 0.10 24.74", "Al 0.00 6.07 25.27", "Al 2.02 12.07 25.43", "Ni 0.00 13.35 25.83", "Ni 2.02 2.53 25.84", "Ni 2.02 7.28 25.86"]}, "run_times": ["search for the boundary's low forms, on the learned potential NEP89 (in LAMMPS) and the learned potential PET-MAD, 2 runs: 1,340 to 1,380 s each on 16 vCPUs (AMD EPYC, Intel Xeon).", "r²SCAN relaxation of the bulk, in our DFT code (2 atoms): 13 s on 16 vCPUs (AMD EPYC).", "r²SCAN relaxation of one form of the boundary, with single points of it and of the perfect crystal, in our DFT code, 3 runs (132 to 144 atoms): 271 to 308 s each on 32 vCPUs (AMD EPYC).", "r²SCAN single points of the bicrystal and the perfect crystal, in our DFT code, 3 runs (132 to 144 atoms): 1,681 to 3,028 s each on 32 vCPUs (AMD EPYC).", "search for the weakest cut, on the learned potential PET-MAD (136 atoms): 95 s on 16 vCPUs (AMD EPYC).", "r²SCAN relaxation and single point of the cleaved cell, in our DFT code, 2 runs (136 atoms): 1,822 to 2,145 s each on 32 vCPUs (AMD EPYC).", "PBEsol relaxation of the bulk, in our DFT code (2 atoms): 12 s on 16 vCPUs (AMD EPYC).", "PBEsol single points of the bicrystal and the perfect crystal, in our DFT code (136 atoms): 476 s on 32 vCPUs (AMD EPYC).", "PBEsol single point of the cleaved cell, in our DFT code (136 atoms): 647 s on 32 vCPUs (Intel Xeon).", "RPBE relaxation of the bulk, in our DFT code (2 atoms): 17 s on 16 vCPUs (AMD EPYC).", "RPBE single points of the bicrystal and the perfect crystal, in our DFT code (136 atoms): 1,433 s on 32 vCPUs (Intel Xeon).", "RPBE single point of the cleaved cell, in our DFT code (136 atoms): 713 s on 32 vCPUs (Intel Xeon)."]}